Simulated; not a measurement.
{"material": "I4/mmm ZrH₂(101) on Ia-3 Lu₂O₃(110)", "family": "metals on semiconductors and insulators", "design": {"substrate": "Lu2O3", "film": "ZrH2", "fit": 1}, "method": "One abrupt interface between two stoichiometric slabs in vacuum, at 0 K, with the film strained to the substrate. Indices are on the axes of each space group's standard setting. Each crystal was relaxed beforehand in r²SCAN+rVV10 in VASP. The learned potential PET-MAD ranked its faces and endings, and with D3 chose the arrangement, and but for magnetic metals and some other magnets set the film's thinning and inner displacements and each slab's far face, which DFT holds as they are. r²SCAN+rVV10 in our DFT code (PAW, 480 eV, dipole correction) relaxed up to 6 Å on each side of the interface, and the same atoms of each slab alone, for up to three pairs of endings. The values are those of the pair with the highest work of separation less the cost of its two cuts, which is the potential's less what the bare slabs gain in DFT. Band edges are those of the unstrained bulk crystals in HSE06, plus any spin–orbit shift from r²SCAN in VASP, lined up by the atoms' potentials in each slab's middle, and followed to the interface along any field there.", "check_against_measurements": {"summary": "The barriers were compared with published measurements on 249 pairs, whatever face was measured and with a pair's two barriers related by its measured gap, and were 0.45 eV off for electrons and 0.53 for holes (root mean square), with the largest misses on wide gaps. Their differences between two substrates under one metal beat predicting none, though for electrons only narrowly without the gaps of over 5 eV, but those between two metals on one substrate didn't: they were 0.44 eV off against 0.38, though 70% of those measured at 0.2 eV or more had the right sign. The works were compared with those of 62 pairs, mostly from liquid drops on ceramics or glass and then raised by 28% (the median by which the solid metals' calculated surface energies exceed their liquids' measured surface tensions), and were 0.76 J/m² too high on average, most of all on nitrides, SiC and diamond, and their differences were worse than predicting none (1.04 against 0.54 J/m²). The dipole is unchecked. Where two metals' barriers were calculated to differ by 0.65 eV or more, the measured difference was typically a third of that, so a ranking of metals is the calculation's, and may not hold in real contacts. The 25 electron barriers that were calculated at 0.6 eV or less, with 1.5 eV or more for holes, were 0.5 eV too low on average. About a fifth of the library was added after this comparison: most of its magnets, ordered alloys and semimetals, every crystal of over 24 atoms, and those with Pr, Nd or a noble gas. Eleven electron barriers with those metals, seven of them Cr's, were then 0.77 eV off, or 0.43 without Cr on BN, which was 2.2 eV too low. Three more were stopped unfinished.", "properties": {"electron barrier": {"bar": "missed, with an error in a change of substrate of 0.63 eV, against a bar of 0.40 and 1.31 for predicting no change", "least_change_taken_as_resolved": "0.65 eV"}, "hole barrier": {"bar": "missed, with an error in a change of substrate of 0.80 eV, against a bar of 0.40 and 1.71 for predicting no change", "least_change_taken_as_resolved": "0.8 eV"}}, "failed": {"a barrier's change between two metals on one substrate": "an error of 0.44 eV, against a bar of 0.40 and 0.38 for predicting no change", "work of separation": "an error in a change of 1.04 J/m², against a bar of 0.45 and 0.54 for predicting no change"}}, "warnings": ["The 4f electrons of Lu are held in the core, as for a trivalent atom, by pslibrary's PAW files with an added f projector that was set by agreement with VASP.", "Only those faces of Lu₂O₃ that have small cells were tried, so it may have one of lower energy.", "Nothing tests how far the two crystals would react in time, or whether this interface could be grown. Other faces, endings or oxygen contents can give very different values."], "caution": "Some of these results are doubtful; see the notes after them.", "substrate": {"formula": "Lu2O3", "space_group": "Ia-3", "face": "(110)", "cells_in_the_ending": 1, "outer_planes_before_relaxing": "LuO₃, Lu₃O₂ at 0.4 Å, O at 0.6 Å, Lu₃O₃ at 2.0 Å", "on_the_relaxed_bare_face": "each element's outermost atom lies at a depth of 0.0 Å for O and 0.2 Å for Lu", "hse06_gap_eV": 5.72, "r2scan_rvv10_gap_without_spin_orbit_coupling_eV": 4.64, "spin_orbit_coupling_included": true, "bare_ionisation_energy_eV": 6.21, "bare_electron_affinity_eV": 0.5}, "film": {"formula": "ZrH2", "space_group": "I4/mmm", "face": "(101)", "cells_in_the_ending": 1, "outer_planes_before_relaxing": "H, Zr at 0.7 Å, H at 1.4 Å, H at 2.8 Å", "on_the_relaxed_bare_face": "each element's outermost atom lies at a depth of 0.0 Å for H and 0.9 Å for Zr", "note": "The lattice lengths are the unstrained crystal's, and the bare levels the strained film's.", "bare_work_function_eV": 3.8}, "fit": "15 cells of ZrH₂(101) on 2 of Lu₂O₃(110), with [3-1-3] along [1-1-1], in 148.3 Å² and 380 atoms; the film is strained by +3.0% and −3.3% in the plane and +0.5% along its normal", "values": {"electron_barrier_eV": 1.6, "hole_barrier_eV": 4.11, "work_of_separation_J_per_m2": 1.16, "shortest_distance_across_A": 2.12, "interface_dipole_eV": 1.7}, "standard_errors": {"electron_barrier_eV": 0.09, "hole_barrier_eV": 0.09, "interface_dipole_eV": 0.02}, "definitions": {"electron_barrier_eV": "The substrate's conduction edge less the Fermi level.", "hole_barrier_eV": "The Fermi level less the substrate's valence edge.", "work_of_separation_J_per_m2": "The energy to part the interface into two relaxed slabs, with the film still strained.", "shortest_distance_across_A": "The shortest distance between an atom of the substrate and one of the film.", "interface_dipole_eV": "How far joining raises the film's levels against the substrate's, from where a common vacuum level puts them.", "standard_errors": "Rough allowances for tied endings, a field in a slab, charge in r²SCAN's bands or a semimetal's gap on the k-mesh. They aren't statistical, and leave out the method's own error."}, "search": ["the learned potential PET-MAD, with D3's dispersion, relaxed 32 placings of 2 pairs of endings, and has a work of separation of 1.32 J/m² for this one", "Lu₂O₃ ends, before relaxing and in one cell of its face, in LuO₃, Lu₃O₂ at 0.4 Å, O at 0.6 Å, Lu₃O₃ at 2.0 Å", "ZrH₂ ends, before relaxing and in one cell of its face, in H, Zr at 0.7 Å, H at 1.4 Å, H at 2.8 Å"], "other_endings": ["in the same DFT with Lu₂O₃ ending in Lu₃O₃, LuO₃ at 0.4 Å, LuO₃ at 1.8 Å, Lu₃O₂ at 2.2 Å, which ranks 0.00 J/m² behind: electron barrier 1.78 eV, hole barrier 3.94 eV, dipole +1.73 eV and work of separation 1.16 J/m², with a bare ionisation energy of 6.00 eV for Lu₂O₃ and H–Lu nearest across (its joined cell's furthest atom, of O, moved 0.68 Å)", "another pair of endings ties with the first, in this ranking or in the potential's alone, so its values could have come first"], "bonding": "shortest distance across 2.12 Å (Zr–O, the film's atom first); contacts within 1.17 times their covalent radii and 0.7 Å of both atoms' shortest: Zr–O 4.0 per nm² at 2.12–2.27 Å, H–Lu 5.4 per nm² at 2.16–2.36 Å", "structure": {"cell_A": [[8.868, 0.0, 0.0], [2.956, 16.721, 0.0], [0.0, 0.0, 43.2]], "symbols": "Lu O O O Lu Lu O O O Lu O Lu O O Lu Lu O O Lu O Lu O O O Lu Lu O O O Lu O Lu O O Lu Lu O O Lu O Lu O O O Lu Lu O O O Lu O Lu O O Lu Lu O O Lu O Lu O O O Lu Lu O O O Lu O Lu O O Lu Lu O O Lu O Lu O O O Lu Lu O O O Lu O Lu O O Lu Lu O O Lu O Lu O O O Lu Lu O O O Lu O Lu O O Lu Lu O O Lu O Lu O O O Lu Lu O O O Lu O Lu O O Lu Lu O O Lu O Lu O O O Lu Lu O O O Lu O Lu O O Lu Lu O O Lu O Lu O O O Lu Lu O O O Lu O Lu O O Lu Lu O O Lu O Lu O O O Lu Lu O O O Lu O Lu O O Lu Lu O O Lu O H Zr H H Zr H H Zr H H Zr H H Zr H H Zr H H Zr H H Zr H H Zr H H Zr H H Zr H H Zr H H Zr H H Zr H H Zr H H Zr H H Zr H H Zr H H Zr H H Zr H H Zr H H Zr H H Zr H H Zr H H Zr H H Zr H H Zr H H Zr H H Zr H H Zr H H Zr H H Zr H H Zr H H Zr H H Zr H H Zr H H Zr H H Zr H H Zr H H Zr H H Zr H H Zr H H Zr H H Zr H H Zr H H Zr H H Zr H H Zr H H Zr H H Zr H H Zr H H Zr H H Zr H H Zr H H Zr H H Zr H H Zr H H Zr H H Zr H H Zr H", "substrate_atoms": 200, "positions_from_the_learned_potential_A": [[1.67, 4.94, 7.38], [5.23, 7.74, 7.31], [4.97, 0.75, 7.31], [3.8, 4.96, 7.39], [4.21, 2.81, 7.57], [7.16, 7.02, 7.59], [6.28, 3.16, 7.7], [1.95, 2.93, 7.65], [8.43, 5.33, 7.48], [7.05, 1.13, 7.75], [8.13, 8.27, 8.92], [4.24, 6.38, 8.89], [1.95, 6.17, 9.05], [8.4, 2.19, 9.2], [7.43, 4.14, 9.14], [7.36, 16.69, 9.22], [6.37, 6.11, 9.32], [3.9, 2.1, 9.56], [1.64, 1.95, 9.52], [6.57, 0.08, 9.58], [7.58, 7.15, 10.88], [6.37, 3.15, 10.93], [3.95, 5.44, 10.9], [8.42, 5.08, 11.02], [1.68, 5.51, 11.11], [7.56, 1.33, 11.09], [1.97, 3.37, 11.18], [9.68, 7.6, 11.27], [0.82, 0.75, 11.28], [4.25, 3.29, 11.33], [3.79, 8.36, 12.6], [7.19, 4.32, 12.68], [6.62, 6.5, 12.69], [3.66, 1.77, 12.84], [4.43, 6.27, 12.92], [1.48, 2.09, 12.92], [8.16, 2.41, 13.01], [2.25, 6.04, 13.16], [1.67, 8.22, 13.16], [5.08, 4.18, 13.24], [7.59, 0.91, 14.49], [2.12, 3.41, 14.57], [8.04, 4.95, 14.58], [0.97, 0.82, 14.65], [7.19, 7.04, 14.73], [4.24, 2.86, 14.73], [9.32, 7.46, 14.81], [4.94, 7.13, 14.89], [5.46, 1.05, 14.9], [1.28, 5.36, 14.97], [5.21, 4.09, 16.22], [1.28, 2.23, 16.3], [7.9, 2.05, 16.31], [2.51, 6.41, 16.46], [4.43, -0.0, 16.54], [7.39, 4.18, 16.54], [3.4, 1.95, 16.63], [6.88, 6.31, 16.78], [4.63, 6.13, 16.78], [9.57, 4.27, 16.86], [4.63, 3.0, 18.11], [9.32, 7.31, 18.19], [0.97, 1.23, 18.2], [5.46, 0.9, 18.27], [7.59, 1.32, 18.35], [1.67, 5.5, 18.35], [4.94, 7.54, 18.43], [6.74, 3.41, 18.51], [3.79, 4.95, 18.52], [7.19, 7.45, 18.59], [0.8, 4.16, 19.86], [4.29, 0.14, 19.95], [3.72, 2.33, 19.99], [6.57, 5.95, 20.08], [1.51, 2.06, 20.16], [4.39, 6.26, 20.15], [2.23, 6.61, 20.27], [8.18, 1.83, 20.48], [7.56, 4.03, 20.38], [5.11, 16.71, 20.5], [1.64, 5.06, 21.72], [4.97, 7.52, 21.99], [5.23, 0.8, 21.9], [3.89, 4.98, 21.86], [4.31, 2.88, 22.02], [7.1, 7.1, 21.92], [6.43, 3.31, 22.14], [2.07, 2.95, 22.16], [8.33, 5.33, 22.15], [7.36, 1.24, 22.4], [7.95, 8.24, 23.44], [4.0, 6.34, 23.57], [1.85, 6.15, 23.49], [8.56, 2.51, 23.77], [7.41, 4.3, 23.72], [10.1, 8.18, 23.72], [5.88, 5.68, 24.3], [4.21, 2.25, 24.22], [1.79, 2.09, 24.02], [6.84, 0.08, 24.3], [7.58, 13.3, 7.38], [11.14, 16.1, 7.31], [2.01, 9.11, 7.31], [9.72, 13.32, 7.39], [10.13, 11.17, 7.57], [4.2, 15.38, 7.59], [3.32, 11.52, 7.7], [7.86, 11.29, 7.65], [5.47, 13.69, 7.48], [4.1, 9.49, 7.75], [5.17, 16.63, 8.92], [10.15, 14.74, 8.89], [7.86, 14.53, 9.05], [5.45, 10.55, 9.2], [4.47, 12.5, 9.14], [10.31, 8.33, 9.22], [3.42, 14.47, 9.32], [9.82, 10.46, 9.56], [7.55, 10.31, 9.52], [3.61, 8.45, 9.58], [4.62, 15.51, 10.88], [3.41, 11.51, 10.93], [9.87, 13.8, 10.9], [5.47, 13.44, 11.02], [7.59, 13.87, 11.11], [4.61, 9.69, 11.09], [7.88, 11.73, 11.18], [6.72, 15.96, 11.27], [6.73, 9.11, 11.28], [10.16, 11.65, 11.33], [9.7, 16.72, 12.6], [4.24, 12.68, 12.68], [3.66, 14.86, 12.69], [9.57, 10.13, 12.84], [10.35, 14.63, 12.92], [7.39, 10.45, 12.92], [5.21, 10.77, 13.01], [8.16, 14.4, 13.16], [7.59, 16.58, 13.16], [10.99, 12.55, 13.24], [4.63, 9.27, 14.49], [8.04, 11.77, 14.57], [5.08, 13.31, 14.58], [6.88, 9.18, 14.65], [4.24, 15.4, 14.73], [10.15, 11.22, 14.73], [6.36, 15.82, 14.81], [10.85, 15.49, 14.89], [2.51, 9.41, 14.9], [7.19, 13.72, 14.97], [2.25, 12.45, 16.22], [7.19, 10.59, 16.3], [4.94, 10.41, 16.31], [8.42, 14.77, 16.46], [10.35, 8.36, 16.54], [4.43, 12.54, 16.54], [9.32, 10.31, 16.63], [3.93, 14.68, 16.78], [10.54, 14.49, 16.78], [6.62, 12.63, 16.86], [10.54, 11.36, 18.11], [6.36, 15.67, 18.19], [6.88, 9.59, 18.2], [2.51, 9.26, 18.27], [4.63, 9.68, 18.35], [7.59, 13.86, 18.35], [10.85, 15.9, 18.43], [3.79, 11.78, 18.51], [9.7, 13.31, 18.52], [4.24, 15.81, 18.59], [6.71, 12.55, 19.88], [10.14, 8.51, 19.92], [9.59, 10.71, 20.01], [3.69, 14.33, 20.16], [7.37, 10.48, 20.15], [10.38, 14.63, 20.19], [8.2, 14.95, 20.27], [5.16, 10.16, 20.48], [4.6, 12.39, 20.41], [8.01, 8.37, 20.51], [7.63, 13.5, 21.78], [11.08, 15.93, 21.99], [2.01, 9.1, 21.94], [9.9, 13.34, 21.96], [10.11, 11.2, 22.09], [4.35, 15.47, 22.1], [3.37, 11.63, 22.17], [7.9, 11.32, 22.16], [5.49, 13.58, 22.21], [4.15, 9.49, 22.32], [2.39, 0.2, 23.34], [10.24, 14.75, 23.61], [8.05, 14.76, 23.44], [5.39, 10.53, 23.64], [4.54, 12.49, 23.72], [4.52, 0.02, 23.76], [3.56, 14.39, 24.15], [9.59, 10.31, 24.3], [7.44, 10.21, 23.87], [3.34, 8.26, 24.37], [3.97, 0.35, 35.89], [2.06, 0.73, 35.04], [5.85, 0.03, 34.38], [1.91, 0.99, 33.02], [5.69, 0.29, 32.26], [3.77, 0.69, 31.56], [5.57, 0.44, 30.18], [3.66, 0.85, 29.53], [1.71, 1.19, 28.94], [3.55, 0.86, 27.44], [4.64, 2.34, 26.31], [5.08, 0.32, 25.93], [3.78, 15.95, 35.89], [10.73, 16.34, 35.04], [5.66, 15.64, 34.38], [10.58, 16.6, 33.02], [5.5, 15.9, 32.26], [3.57, 16.29, 31.56], [5.34, 16.04, 30.19], [3.37, 16.38, 29.47], [7.37, 0.06, 28.69], [3.17, 16.3, 27.3], [1.55, 1.07, 27.0], [5.24, 16.13, 25.98], [9.49, 14.84, 35.89], [7.58, 15.23, 35.04], [11.37, 14.52, 34.38], [7.43, 15.48, 33.02], [11.21, 14.79, 32.26], [9.28, 15.18, 31.56], [11.04, 14.9, 30.19], [9.13, 15.32, 29.52], [7.2, 15.71, 28.87], [8.99, 15.38, 27.41], [7.17, 0.1, 26.37], [10.67, 14.86, 25.85], [6.34, 13.72, 35.89], [4.43, 14.11, 35.04], [8.22, 13.41, 34.38], [4.28, 14.37, 33.02], [8.06, 13.67, 32.26], [6.13, 14.06, 31.56], [7.91, 13.77, 30.19], [5.94, 14.18, 29.5], [4.03, 14.57, 28.71], [5.72, 14.15, 27.38], [7.0, 15.61, 26.9], [7.81, 13.88, 26.04], [3.18, 12.61, 35.89], [10.14, 13.0, 35.04], [5.06, 12.29, 34.38], [9.99, 13.25, 33.02], [4.91, 12.56, 32.26], [2.98, 12.95, 31.56], [4.78, 12.65, 30.21], [2.87, 13.09, 29.52], [9.81, 13.47, 28.87], [2.79, 13.19, 27.42], [3.87, 14.58, 26.32], [4.76, 12.67, 25.91], [8.9, 11.5, 35.89], [6.99, 11.88, 35.04], [10.78, 11.18, 34.38], [6.84, 12.14, 33.02], [10.62, 11.44, 32.26], [8.69, 11.83, 31.56], [10.54, 11.53, 30.2], [8.61, 11.92, 29.53], [6.68, 12.33, 28.84], [8.55, 11.9, 27.43], [9.65, 13.49, 26.88], [10.61, 11.85, 26.01], [5.75, 10.38, 35.89], [3.84, 10.77, 35.04], [7.63, 10.06, 34.38], [3.69, 11.02, 33.02], [7.47, 10.33, 32.26], [5.54, 10.72, 31.56], [7.41, 10.41, 30.21], [5.48, 10.82, 29.57], [3.57, 11.24, 28.88], [5.47, 10.87, 27.51], [6.64, 12.4, 26.81], [7.36, 10.55, 26.01], [2.59, 9.27, 35.89], [9.55, 9.65, 35.04], [4.47, 8.95, 34.38], [9.4, 9.91, 33.02], [4.31, 9.21, 32.26], [2.39, 9.6, 31.56], [4.25, 9.29, 30.19], [2.34, 9.69, 29.49], [9.32, 10.11, 28.73], [2.35, 9.74, 27.34], [3.54, 11.33, 26.91], [4.36, 9.58, 26.16], [8.31, 8.15, 35.89], [6.4, 8.54, 35.04], [10.19, 7.83, 34.38], [6.25, 8.79, 33.02], [10.03, 8.1, 32.26], [8.1, 8.49, 31.56], [10.0, 8.19, 30.18], [8.11, 8.61, 29.5], [6.19, 8.99, 28.86], [8.18, 8.69, 27.38], [9.41, 10.24, 26.48], [9.99, 8.25, 25.93], [5.15, 7.04, 35.89], [3.25, 7.42, 35.04], [7.04, 6.72, 34.38], [3.09, 7.68, 33.02], [6.88, 6.98, 32.26], [4.95, 7.37, 31.56], [6.84, 7.1, 30.18], [4.92, 7.45, 29.47], [3.03, 7.88, 28.71], [4.95, 7.47, 27.32], [6.2, 9.04, 26.89], [6.88, 7.28, 26.04], [2.0, 5.92, 35.89], [8.96, 6.31, 35.04], [3.88, 5.6, 34.38], [8.81, 6.56, 33.02], [3.72, 5.87, 32.26], [1.79, 6.26, 31.56], [3.68, 5.96, 30.17], [1.79, 6.38, 29.47], [8.74, 6.76, 28.77], [1.83, 6.48, 27.33], [3.14, 7.99, 26.48], [3.67, 6.02, 25.85], [7.72, 4.81, 35.89], [5.81, 5.19, 35.04], [9.6, 4.49, 34.38], [5.66, 5.45, 33.02], [9.44, 4.75, 32.26], [7.51, 5.14, 31.56], [9.37, 4.91, 30.19], [7.45, 5.26, 29.48], [5.57, 5.63, 28.68], [7.47, 5.25, 27.35], [8.73, 6.78, 26.76], [9.26, 4.87, 25.94], [4.56, 3.69, 35.89], [2.66, 4.08, 35.04], [6.44, 3.37, 34.38], [2.5, 4.33, 33.02], [6.29, 3.64, 32.26], [4.36, 4.03, 31.56], [6.21, 3.75, 30.16], [4.31, 4.14, 29.43], [2.38, 4.52, 28.76], [4.29, 4.19, 27.24], [5.65, 5.64, 26.44], [6.28, 3.7, 25.81], [1.41, 2.58, 35.89], [8.37, 2.96, 35.04], [3.29, 2.26, 34.38], [8.22, 3.22, 33.02], [3.13, 2.52, 32.26], [1.2, 2.91, 31.56], [3.04, 2.69, 30.19], [1.09, 3.05, 29.55], [8.06, 3.42, 28.75], [1.07, 3.05, 27.49], [2.3, 4.58, 26.74], [2.6, 2.63, 26.06], [7.13, 1.46, 35.89], [5.22, 1.85, 35.04], [9.01, 1.15, 34.38], [5.06, 2.1, 33.02], [8.85, 1.41, 32.26], [6.92, 1.8, 31.56], [8.7, 1.53, 30.19], [6.79, 1.91, 29.41], [4.87, 2.3, 28.65], [6.63, 1.91, 27.22], [8.08, 3.3, 26.7], [8.73, 1.48, 26.01]], "relaxed_positions_A": [[1.67, 4.94, 7.38], [5.23, 7.74, 7.31], [4.97, 0.75, 7.31], [3.8, 4.96, 7.39], [4.21, 2.81, 7.57], [7.16, 7.02, 7.59], [6.28, 3.16, 7.7], [1.95, 2.93, 7.65], [8.43, 5.33, 7.48], [7.05, 1.13, 7.75], [8.13, 8.27, 8.92], [4.24, 6.38, 8.89], [1.95, 6.17, 9.05], [8.4, 2.19, 9.2], [7.43, 4.14, 9.14], [7.36, 16.69, 9.22], [6.37, 6.11, 9.32], [3.9, 2.1, 9.56], [1.64, 1.95, 9.52], [6.57, 0.08, 9.58], [7.58, 7.15, 10.88], [6.37, 3.15, 10.93], [3.95, 5.44, 10.9], [8.42, 5.08, 11.02], [1.68, 5.51, 11.11], [7.56, 1.33, 11.09], [1.97, 3.37, 11.18], [9.68, 7.6, 11.27], [0.82, 0.75, 11.28], [4.25, 3.29, 11.33], [3.79, 8.36, 12.6], [7.19, 4.32, 12.68], [6.62, 6.5, 12.69], [3.66, 1.77, 12.84], [4.43, 6.27, 12.92], [1.48, 2.09, 12.92], [8.16, 2.41, 13.01], [2.25, 6.04, 13.16], [1.67, 8.22, 13.16], [5.08, 4.18, 13.24], [7.59, 0.91, 14.49], [2.12, 3.41, 14.57], [8.04, 4.95, 14.58], [0.97, 0.82, 14.65], [7.19, 7.04, 14.73], [4.24, 2.86, 14.73], [9.32, 7.46, 14.81], [4.94, 7.13, 14.89], [5.46, 1.05, 14.9], [1.28, 5.36, 14.97], [5.21, 4.09, 16.22], [1.28, 2.23, 16.3], [7.9, 2.05, 16.31], [2.51, 6.41, 16.46], [4.43, 0.0, 16.54], [7.39, 4.18, 16.54], [3.4, 1.95, 16.63], [6.88, 6.31, 16.78], [4.63, 6.13, 16.78], [9.57, 4.27, 16.86], [4.63, 3.0, 18.11], [9.32, 7.31, 18.19], [0.97, 1.23, 18.2], [5.46, 0.9, 18.27], [7.59, 1.32, 18.35], [1.67, 5.5, 18.35], [4.94, 7.54, 18.43], [6.74, 3.41, 18.51], [3.79, 4.95, 18.52], [7.19, 7.45, 18.59], [0.82, 4.16, 19.82], [4.26, 0.14, 19.93], [3.69, 2.31, 19.93], [6.57, 5.95, 20.06], [1.5, 2.06, 20.16], [4.4, 6.28, 20.14], [2.23, 6.6, 20.22], [8.18, 1.85, 20.4], [7.59, 4.04, 20.37], [5.09, 16.71, 20.45], [1.67, 5.07, 21.69], [4.98, 7.56, 21.9], [5.19, 0.82, 21.81], [3.9, 4.99, 21.81], [4.31, 2.89, 21.97], [7.09, 7.04, 21.96], [6.42, 3.31, 22.05], [2.1, 2.96, 22.1], [8.36, 5.29, 22.1], [7.32, 1.23, 22.3], [8.02, 8.27, 23.33], [4.04, 6.38, 23.51], [1.89, 6.21, 23.4], [8.6, 2.44, 23.52], [7.44, 4.24, 23.64], [10.16, 8.23, 23.63], [6.02, 5.78, 24.06], [4.16, 2.23, 24.08], [1.77, 1.99, 23.9], [6.79, 0.13, 24.17], [7.58, 13.3, 7.38], [11.14, 16.1, 7.31], [2.01, 9.11, 7.31], [9.72, 13.32, 7.39], [10.13, 11.17, 7.57], [4.2, 15.38, 7.59], [3.32, 11.52, 7.7], [7.86, 11.29, 7.65], [5.47, 13.69, 7.48], [4.1, 9.49, 7.75], [5.17, 16.63, 8.92], [10.15, 14.74, 8.89], [7.86, 14.53, 9.05], [5.45, 10.55, 9.2], [4.47, 12.5, 9.14], [10.31, 8.33, 9.22], [3.42, 14.47, 9.32], [9.82, 10.46, 9.56], [7.55, 10.31, 9.52], [3.61, 8.45, 9.58], [4.62, 15.51, 10.88], [3.41, 11.51, 10.93], [9.87, 13.8, 10.9], [5.47, 13.44, 11.02], [7.59, 13.87, 11.11], [4.61, 9.69, 11.09], [7.88, 11.73, 11.18], [6.72, 15.96, 11.27], [6.73, 9.11, 11.28], [10.16, 11.65, 11.33], [9.7, 16.72, 12.6], [4.24, 12.68, 12.68], [3.66, 14.86, 12.69], [9.57, 10.13, 12.84], [10.35, 14.63, 12.92], [7.39, 10.45, 12.92], [5.21, 10.77, 13.01], [8.16, 14.4, 13.16], [7.59, 16.58, 13.16], [10.99, 12.55, 13.24], [4.63, 9.27, 14.49], [8.04, 11.77, 14.57], [5.08, 13.31, 14.58], [6.88, 9.18, 14.65], [4.24, 15.4, 14.73], [10.15, 11.22, 14.73], [6.36, 15.82, 14.81], [10.85, 15.49, 14.89], [2.51, 9.41, 14.9], [7.19, 13.72, 14.97], [2.25, 12.45, 16.22], [7.19, 10.59, 16.3], [4.94, 10.41, 16.31], [8.42, 14.77, 16.46], [10.35, 8.36, 16.54], [4.43, 12.54, 16.54], [9.32, 10.31, 16.63], [3.93, 14.68, 16.78], [10.54, 14.49, 16.78], [6.62, 12.63, 16.86], [10.54, 11.36, 18.11], [6.36, 15.67, 18.19], [6.88, 9.59, 18.2], [2.51, 9.26, 18.27], [4.63, 9.68, 18.35], [7.59, 13.86, 18.35], [10.85, 15.9, 18.43], [3.79, 11.78, 18.51], [9.7, 13.31, 18.52], [4.24, 15.81, 18.59], [6.73, 12.53, 19.83], [10.12, 8.51, 19.91], [9.57, 10.68, 19.95], [3.69, 14.31, 20.11], [7.37, 10.46, 20.15], [10.38, 14.63, 20.17], [8.2, 14.95, 20.21], [5.18, 10.19, 20.45], [4.63, 12.39, 20.4], [7.99, 8.34, 20.48], [7.66, 13.49, 21.73], [11.06, 15.94, 21.88], [2.06, 9.14, 21.84], [9.91, 13.34, 21.88], [10.13, 11.21, 22.06], [4.32, 15.44, 22.05], [3.4, 11.64, 22.12], [7.92, 11.33, 22.09], [5.51, 13.58, 22.13], [4.18, 9.51, 22.34], [2.4, 0.14, 23.22], [10.22, 14.81, 23.52], [8.08, 14.81, 23.28], [5.45, 10.59, 23.64], [4.55, 12.54, 23.65], [4.52, 0.02, 23.68], [3.52, 14.42, 24.0], [9.64, 10.35, 24.12], [7.5, 10.22, 23.8], [3.39, 8.33, 24.2], [4.04, 0.21, 35.82], [2.13, 0.59, 34.97], [5.92, -0.11, 34.31], [1.98, 0.85, 32.95], [5.76, 0.15, 32.19], [3.83, 0.54, 31.49], [5.58, 0.39, 30.09], [3.65, 0.81, 29.44], [1.7, 1.15, 28.87], [3.48, 0.94, 27.34], [4.57, 2.43, 26.16], [5.05, 0.38, 25.81], [3.84, 15.81, 35.82], [10.8, 16.2, 34.97], [5.72, 15.49, 34.31], [10.65, 16.45, 32.95], [5.56, 15.76, 32.19], [3.64, 16.15, 31.49], [5.35, 15.98, 30.12], [3.38, 16.33, 29.4], [7.37, 0.02, 28.61], [3.14, 16.34, 27.22], [1.46, 1.18, 26.92], [5.15, 16.25, 25.89], [9.56, 14.7, 35.82], [7.65, 15.08, 34.97], [11.44, 14.38, 34.31], [7.5, 15.34, 32.95], [11.28, 14.64, 32.19], [9.35, 15.03, 31.49], [11.05, 14.85, 30.1], [9.13, 15.29, 29.43], [7.19, 15.67, 28.78], [8.95, 15.44, 27.31], [7.12, 0.16, 26.27], [10.64, 14.94, 25.71], [6.4, 13.58, 35.82], [4.5, 13.97, 34.97], [8.29, 13.27, 34.31], [4.34, 14.22, 32.95], [8.13, 13.53, 32.19], [6.2, 13.92, 31.49], [7.94, 13.72, 30.12], [5.96, 14.14, 29.44], [4.03, 14.54, 28.65], [5.69, 14.21, 27.3], [6.92, 15.72, 26.81], [7.75, 14.0, 25.94], [3.25, 12.47, 35.82], [10.21, 12.85, 34.97], [5.13, 12.15, 34.31], [10.06, 13.11, 32.95], [4.97, 12.41, 32.19], [3.04, 12.8, 31.49], [4.8, 12.61, 30.13], [2.88, 13.05, 29.44], [9.81, 13.45, 28.75], [2.75, 13.24, 27.31], [3.84, 14.64, 26.21], [4.71, 12.7, 25.83], [8.97, 11.35, 35.82], [7.06, 11.74, 34.97], [10.85, 11.04, 34.31], [6.91, 11.99, 32.95], [10.69, 11.3, 32.19], [8.76, 11.69, 31.49], [10.55, 11.47, 30.11], [8.63, 11.89, 29.43], [6.69, 12.31, 28.75], [8.52, 11.95, 27.34], [9.59, 13.56, 26.76], [10.57, 11.91, 25.91], [5.81, 10.24, 35.82], [3.91, 10.62, 34.97], [7.69, 9.92, 34.31], [3.75, 10.88, 32.95], [7.54, 10.18, 32.19], [5.61, 10.58, 31.49], [7.43, 10.37, 30.12], [5.5, 10.8, 29.48], [3.58, 11.21, 28.81], [5.44, 10.95, 27.39], [6.63, 12.5, 26.72], [7.33, 10.64, 25.91], [2.66, 9.12, 35.82], [9.62, 9.51, 34.97], [4.54, 8.81, 34.31], [9.47, 9.77, 32.95], [4.38, 9.07, 32.19], [2.45, 9.46, 31.49], [4.29, 9.23, 30.11], [2.36, 9.66, 29.4], [9.34, 10.09, 28.64], [2.32, 9.75, 27.24], [3.47, 11.37, 26.84], [4.36, 9.67, 26.07], [8.38, 8.01, 35.82], [6.47, 8.4, 34.97], [10.26, 7.69, 34.31], [6.31, 8.65, 32.95], [10.1, 7.96, 32.19], [8.17, 8.35, 31.49], [10.02, 8.15, 30.1], [8.13, 8.58, 29.41], [6.2, 8.96, 28.77], [8.17, 8.74, 27.3], [9.39, 10.3, 26.38], [10.0, 8.3, 25.81], [5.22, 6.89, 35.82], [3.31, 7.28, 34.97], [7.1, 6.58, 34.31], [3.16, 7.54, 32.95], [6.94, 6.84, 32.19], [5.02, 7.23, 31.49], [6.86, 7.06, 30.1], [4.94, 7.41, 29.38], [3.06, 7.85, 28.62], [4.98, 7.5, 27.23], [6.19, 9.11, 26.8], [6.9, 7.38, 25.92], [2.07, 5.78, 35.82], [9.03, 6.17, 34.97], [3.95, 5.46, 34.31], [8.88, 6.42, 32.95], [3.79, 5.73, 32.19], [1.86, 6.12, 31.49], [3.72, 5.91, 30.08], [1.82, 6.36, 29.38], [8.76, 6.74, 28.68], [1.84, 6.55, 27.23], [3.18, 8.04, 26.38], [3.68, 6.07, 25.71], [7.78, 4.66, 35.82], [5.88, 5.05, 34.97], [9.66, 4.35, 34.31], [5.72, 5.31, 32.95], [9.51, 4.61, 32.19], [7.58, 5.0, 31.49], [9.4, 4.88, 30.1], [7.46, 5.24, 29.4], [5.59, 5.61, 28.58], [7.46, 5.34, 27.28], [8.74, 6.86, 26.68], [9.26, 4.94, 25.84], [4.63, 3.55, 35.82], [2.72, 3.94, 34.97], [6.51, 3.23, 34.31], [2.57, 4.19, 32.95], [6.35, 3.5, 32.19], [4.42, 3.89, 31.49], [6.23, 3.7, 30.08], [4.35, 4.1, 29.33], [2.41, 4.5, 28.66], [4.3, 4.23, 27.16], [5.69, 5.7, 26.26], [6.25, 3.72, 25.61], [1.48, 2.43, 35.82], [8.44, 2.82, 34.97], [3.36, 2.12, 34.31], [8.29, 3.08, 32.95], [3.2, 2.38, 32.19], [1.27, 2.77, 31.49], [3.06, 2.65, 30.1], [1.11, 3.03, 29.48], [8.06, 3.39, 28.71], [1.04, 3.15, 27.4], [2.32, 4.66, 26.64], [2.53, 2.7, 25.9], [7.19, 1.32, 35.82], [5.28, 1.71, 34.97], [9.07, 1.0, 34.31], [5.13, 1.96, 32.95], [8.91, 1.27, 32.19], [6.99, 1.66, 31.49], [8.73, 1.47, 30.11], [6.8, 1.86, 29.34], [4.88, 2.26, 28.6], [6.58, 1.97, 27.15], [8.0, 3.42, 26.7], [8.62, 1.6, 25.92]], "largest_force_eV_per_A": 0.028}, "notes_on_the_results": {"known_limit": "Against measurements of liquid metals on crystals with a gap, this method's works of separation did worse than predicting no change. They are those of ideal, clean faces, and can be many times the measured ones, above all on diamond, SiC and nitrides. Where our DFT code holds a lanthanide's 4f shell in the core, it uses pslibrary's PAW files with an added f projector. That projector was set by agreement with VASP, so a repeat in VASP isn't wholly independent. "}, "run_times": ["structure search with the learned potential PET-MAD and D3 (380 atoms): 1,027 s on 16 vCPUs (AMD EPYC).", "r²SCAN+rVV10 potentials and edges of a bulk crystal in our DFT code (40 atoms): 13 s on 16 vCPUs (AMD EPYC).", "HSE06 band edges of a bulk crystal in our DFT code (40 atoms): 102 s on 60 vCPUs (AMD EPYC).", "r²SCAN+rVV10 relaxation of a slab in our DFT code, 7 runs (200 to 380 atoms): 1,285 to 26,277 s each on 16 vCPUs (AMD EPYC, Intel Xeon).", "r²SCAN+rVV10 single point of a slab in our DFT code, 2 runs (380 atoms): 1,303 to 1,887 s each on 60 vCPUs (AMD EPYC).", "r²SCAN+rVV10 single point of a slab in our DFT code, 2 runs (200 atoms): 1,022 to 1,071 s each on 16 vCPUs (AMD EPYC).", "r²SCAN+rVV10 relaxation of a slab in our DFT code (180 atoms): 168 s on 16 vCPUs (AMD EPYC).", "r²SCAN+rVV10 single point of a slab in our DFT code (180 atoms): 74 s on 16 vCPUs (AMD EPYC).", "r²SCAN+rVV10 relaxation of a slab in our DFT code (380 atoms): 5,059 s on 60 vCPUs (Intel Xeon)."]}